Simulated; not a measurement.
{"series": "Thermal ALD from Ni(CO)4 and Al(C2H5)3", "what_changes": "the film or its face", "about": "These values are gathered from the members' own records, and the series may have further members that aren't given here. A pair of members is compared in the methods that have both. The methods disagree on it if two put it in opposite orders, each by more than any stated margin, and it's otherwise too close to tell if one is within that margin. Signs are counted likewise. A percentage is null where the mean size is within the margin. Agreement between methods doesn't show that they're right.", "quantities": [{"quantity": "the lowest temperature at which the precursor by itself goes on depositing its metal, or a carbide, nitride, oxide or phosphide of it, in K", "methods_and_checks": ["Our own mean-field simulations of thermal ALD on one face of the film, every 25 °C from 50 to 650 °C, with rate constants from plane-wave DFT: rev-vdW-DF2's structures and vibrations, and each functional's single points. Doses are 10 Pa of the precursor for 2 s and 100 Pa of each co-reactant for 10 s. optB88-vdW is close kin to rev-vdW-DF2, and RPBE has no dispersion, which can give a molecule a false barrier to landing. The model has only the film's own surface and buries free carbon only where a quantity says so, so it can miss the decomposition that ends a real window. It assumes that by-products never return, so that an uphill cycle can run, that a dose of Si or B limits itself, and that just one layer of a compound film can react in a cycle, and mixes freely. It also assumes that H and a co-reactant's own species don't crowd the precursor's, though in DFT's layers they do. Many windows rest on that, so a note gives rev-vdW-DF2's value with shared crowding where it differs. Each cycle has its own list of steps, whose choice can change a carbon-bearing precursor's growth hundreds of times, and decide whether there is any. A full layer can jam, since a step's products need their whole size in it, which can give a false lack of growth. Growth can be very sensitive to those sizes: making one residue 7% smaller cut one cycle's a hundredfold, and giving fragments that differ only in H their own sizes, in place of one, moved some onsets by over 200 K, in several functionals alike. Growth counts as the film's where it's near its composition, the precursor doesn't go on depositing with its residues, and no one foreign solid stays favoured, with over one atom a nm² of its foreign elements on the face, through all the doses (in unlimited growth, the precursor's) of the last cycle, or of most of the last ones where they swing. One usually is after some dose, so a real film may be impure. Growth doesn't count as self-limited where a longer dose of the precursor, or of a co-reactant with Al or Zn, was found to raise the deposit steeply, to several layers. All four functionals put every checked deposition from a halide, a carbonyl or RuO4 too far uphill, by about half of its enthalpy's mean size, so a lack of growth, or etching, may be false even where they agree. This model missed our pass mark against published processes (70% of each outcome right, and temperatures within 50 K, better than guessing their median and 75% in order). So did an earlier version, whose cases guided its changes. It ran at its own doses, on flat faces, and is fitted to no case, but wasn't built blind to any. Growth counted, self-limited or not, at any temperature that the paper tried, unless one foreign solid stayed favoured. The figures are rev-vdW-DF2's. Its new cases are too few for a pass. Of 6 processes that grew the metal, it grew it in 3, but all of those are just old cases with one more dose. In 6 that grew an oxide or a nitride, it grew no metal, but nothing else either. For 7 precursors, its temperatures of decomposition were a mean 219 K from the published ones (42% of the absolute temperature; +162 K with its sign), or 120 K (23%; +40 K) if their carbon can become graphite, against 85 K for guessing their median. Many of the published ones are only upper bounds, and one is disputed. On the old cases, which are no test of the changes, it grew the metal in 19 of the 24 that did (RPBE in 4, and rev-vdW-DF2 in 2 if every adsorbate crowds every other), and wrongly in 3 of the 11 that didn't. It was off by 78 K (16%; +58 K) in 18 lowest reported temperatures of growth, against 47 K for guessing, and by 267 K (50%; +255 K) in 8 of decomposition, or 126 K (24%; +37 K) with graphite, against 86 K. Temperatures outside 50 to 650 °C count as those ends, and without graphite 9 of the 15 precursors didn't decompose below 650 °C. Most of the processes that grew the metal burn the ligands of Ru, Rh or Ir, and none confirms the model's growth from a chloride, or of a silicide or an aluminide. The model also missed our pass mark on published processes for Co, Cu, Ni, Pt, W and four nitrides, with no silicide or aluminide among them. They were listed beforehand, but the model was then changed after runs on closely related cycles, and a few weren't calculated. In rev-vdW-DF2 it grew the metal in 13 of 15 that did (7 if every adsorbate crowds every other, and 4 in RPBE), though two of those were only a Cu precursor's own decomposition. The count stayed at 13 until more of nitrogen's steps were added, which made it 14, but that came after these results had been seen, so the gain is no test. It grew the metal in just 2 of 12 more that had been set aside as poorer tests. It grew a conducting nitride in 2 of 10 that did, and only from 450 °C. Of 28 that gave an oxide, another nitride or nothing, it wrongly grew the conductor in 11 (4 with that crowding), and nothing in 14. With O₂ or O₃ as the only co-reactant, all 12 processes of Co, Cu, Ni and W really gave oxides, but it gave the metal in 7. It was off by a mean 122 K (23% of the absolute temperature; +89 K with its sign) in 11 lowest reported temperatures of growth, most of all on the nitrides, against 79 K for guessing their median. In 11 temperatures of decomposition, many only bounds and none on Cu or Ni, it was off by 264 K (51%; +264 K), or 135 K (26%; +84 K) with graphite, against 66 K. Those figures count as 650 °C the 2 that didn't grow below that, and the 7 that didn't decompose (1 with graphite)."], "members": [{"member": "NiAl(100)", "note": "With shared crowding, 398 K. Any metal from the precursor by itself grows at this compound face's rates, though it would soon cover the face, so such growth may be false. The precursor's carbon has no sink in the model's main runs, so any that stays shuts the face, and limits the growth by assumption. A lack of deposition by the precursor alone, or a window's upper end, is therefore no sign that it's stable. In the other limit, if its carbon can also become graphite with no barrier, which may be too easy, the precursor alone first goes on depositing at 125 °C in rev-vdW-DF2. Only bare C atoms and chains become graphite, so any other fragments can jam the face, and delay that by over 100 K. Near or below the simulated amounts of O*, DFT's layers rebuild the face or react, so their saturation is unsure, and a real face may go on reacting.", "rev-vdW-DF2": 373.0, "r²SCAN+rVV10": 423.0, "optB88-vdW": 373.0, "RPBE": 523.0}, {"member": "NiAl(110)", "note": "Perhaps lower in rev-vdW-DF2, optB88-vdW and RPBE. With shared crowding, 348 K. Any metal from the precursor by itself grows at this compound face's rates, though it would soon cover the face, so such growth may be false. The precursor's carbon has no sink in the model's main runs, so any that stays shuts the face, and limits the growth by assumption. A lack of deposition by the precursor alone, or a window's upper end, is therefore no sign that it's stable. In the other limit, if its carbon can also become graphite with no barrier, which may be too easy, the precursor alone first goes on depositing at 50 °C in rev-vdW-DF2. Only bare C atoms and chains become graphite, so any other fragments can jam the face, and delay that by over 100 K.", "rev-vdW-DF2": 323.0, "r²SCAN+rVV10": 348.0, "optB88-vdW": 323.0, "RPBE": 323.0}, {"member": "Ni₂Al₃(10-11)", "note": "No temperature can be given in RPBE. Perhaps lower in optB88-vdW. With shared crowding, 373 K. Any metal from the precursor by itself grows at this compound face's rates, though it would soon cover the face, so such growth may be false. The precursor's carbon has no sink in the model's main runs, so any that stays shuts the face, and limits the growth by assumption. A lack of deposition by the precursor alone, or a window's upper end, is therefore no sign that it's stable. In the other limit, if its carbon can also become graphite with no barrier, which may be too easy, the precursor alone first goes on depositing at 75 °C in rev-vdW-DF2. Only bare C atoms and chains become graphite, so any other fragments can jam the face, and delay that by over 100 K.", "rev-vdW-DF2": 348.0, "r²SCAN+rVV10": 398.0, "optB88-vdW": 323.0}], "agreement": {"margin": 25.0, "all methods but RPBE": {"on_each_member's_sign": {"agree": 3, "disagree": 0}, "on_each_pair's_order": {"agree": 1, "disagree": 0, "too_close_to_tell": 2}}, "all methods": {"on_each_member's_sign": {"agree": 3, "disagree": 0}, "on_each_pair's_order": {"agree": 1, "disagree": 0, "too_close_to_tell": 2}}, "r²SCAN+rVV10 against rev-vdW-DF2": {"on_each_member's_sign": {"agree": 3, "disagree": 0}, "on_each_pair's_order": {"agree": 1, "disagree": 0, "too_close_to_tell": 2}, "mean_difference": 41.7, "mean_absolute_difference_as_percent_of_the_mean_size": 12.0, "mean_absolute_difference_in_changes_between_members_as_percent_of_their_mean_size": 50.0}, "optB88-vdW against rev-vdW-DF2": {"on_each_member's_sign": {"agree": 3, "disagree": 0}, "on_each_pair's_order": {"agree": 1, "disagree": 0, "too_close_to_tell": 2}, "mean_difference": -8.33, "mean_absolute_difference_as_percent_of_the_mean_size": 2.4, "mean_absolute_difference_in_changes_between_members_as_percent_of_their_mean_size": 50.0}, "RPBE against rev-vdW-DF2": {"on_each_member's_sign": {"agree": 2, "disagree": 0}, "on_each_pair's_order": {"agree": 1, "disagree": 0}, "mean_difference": 75.0, "mean_absolute_difference_as_percent_of_the_mean_size": 21.6, "mean_absolute_difference_in_changes_between_members_as_percent_of_their_mean_size": 300.0}}}, {"quantity": "the lowest temperature at which one dose of the precursor by itself leaves a C atom a nm² in broken ligands, in K", "methods_and_checks": ["Our own mean-field simulations of thermal ALD on one face of the film, every 25 °C from 50 to 650 °C, with rate constants from plane-wave DFT: rev-vdW-DF2's structures and vibrations, and each functional's single points. Doses are 10 Pa of the precursor for 2 s and 100 Pa of each co-reactant for 10 s. optB88-vdW is close kin to rev-vdW-DF2, and RPBE has no dispersion, which can give a molecule a false barrier to landing. The model has only the film's own surface and buries free carbon only where a quantity says so, so it can miss the decomposition that ends a real window. It assumes that by-products never return, so that an uphill cycle can run, that a dose of Si or B limits itself, and that just one layer of a compound film can react in a cycle, and mixes freely. It also assumes that H and a co-reactant's own species don't crowd the precursor's, though in DFT's layers they do. Many windows rest on that, so a note gives rev-vdW-DF2's value with shared crowding where it differs. Each cycle has its own list of steps, whose choice can change a carbon-bearing precursor's growth hundreds of times, and decide whether there is any. A full layer can jam, since a step's products need their whole size in it, which can give a false lack of growth. Growth can be very sensitive to those sizes: making one residue 7% smaller cut one cycle's a hundredfold, and giving fragments that differ only in H their own sizes, in place of one, moved some onsets by over 200 K, in several functionals alike. Growth counts as the film's where it's near its composition, the precursor doesn't go on depositing with its residues, and no one foreign solid stays favoured, with over one atom a nm² of its foreign elements on the face, through all the doses (in unlimited growth, the precursor's) of the last cycle, or of most of the last ones where they swing. One usually is after some dose, so a real film may be impure. Growth doesn't count as self-limited where a longer dose of the precursor, or of a co-reactant with Al or Zn, was found to raise the deposit steeply, to several layers. All four functionals put every checked deposition from a halide, a carbonyl or RuO4 too far uphill, by about half of its enthalpy's mean size, so a lack of growth, or etching, may be false even where they agree. This model missed our pass mark against published processes (70% of each outcome right, and temperatures within 50 K, better than guessing their median and 75% in order). So did an earlier version, whose cases guided its changes. It ran at its own doses, on flat faces, and is fitted to no case, but wasn't built blind to any. Growth counted, self-limited or not, at any temperature that the paper tried, unless one foreign solid stayed favoured. The figures are rev-vdW-DF2's. Its new cases are too few for a pass. Of 6 processes that grew the metal, it grew it in 3, but all of those are just old cases with one more dose. In 6 that grew an oxide or a nitride, it grew no metal, but nothing else either. For 7 precursors, its temperatures of decomposition were a mean 219 K from the published ones (42% of the absolute temperature; +162 K with its sign), or 120 K (23%; +40 K) if their carbon can become graphite, against 85 K for guessing their median. Many of the published ones are only upper bounds, and one is disputed. On the old cases, which are no test of the changes, it grew the metal in 19 of the 24 that did (RPBE in 4, and rev-vdW-DF2 in 2 if every adsorbate crowds every other), and wrongly in 3 of the 11 that didn't. It was off by 78 K (16%; +58 K) in 18 lowest reported temperatures of growth, against 47 K for guessing, and by 267 K (50%; +255 K) in 8 of decomposition, or 126 K (24%; +37 K) with graphite, against 86 K. Temperatures outside 50 to 650 °C count as those ends, and without graphite 9 of the 15 precursors didn't decompose below 650 °C. Most of the processes that grew the metal burn the ligands of Ru, Rh or Ir, and none confirms the model's growth from a chloride, or of a silicide or an aluminide. The model also missed our pass mark on published processes for Co, Cu, Ni, Pt, W and four nitrides, with no silicide or aluminide among them. They were listed beforehand, but the model was then changed after runs on closely related cycles, and a few weren't calculated. In rev-vdW-DF2 it grew the metal in 13 of 15 that did (7 if every adsorbate crowds every other, and 4 in RPBE), though two of those were only a Cu precursor's own decomposition. The count stayed at 13 until more of nitrogen's steps were added, which made it 14, but that came after these results had been seen, so the gain is no test. It grew the metal in just 2 of 12 more that had been set aside as poorer tests. It grew a conducting nitride in 2 of 10 that did, and only from 450 °C. Of 28 that gave an oxide, another nitride or nothing, it wrongly grew the conductor in 11 (4 with that crowding), and nothing in 14. With O₂ or O₃ as the only co-reactant, all 12 processes of Co, Cu, Ni and W really gave oxides, but it gave the metal in 7. It was off by a mean 122 K (23% of the absolute temperature; +89 K with its sign) in 11 lowest reported temperatures of growth, most of all on the nitrides, against 79 K for guessing their median. In 11 temperatures of decomposition, many only bounds and none on Cu or Ni, it was off by 264 K (51%; +264 K), or 135 K (26%; +84 K) with graphite, against 66 K. Those figures count as 650 °C the 2 that didn't grow below that, and the 7 that didn't decompose (1 with graphite)."], "members": [{"member": "NiAl(100)", "note": "Perhaps lower in rev-vdW-DF2, optB88-vdW and RPBE. Any metal from the precursor by itself grows at this compound face's rates, though it would soon cover the face, so such growth may be false. The precursor's carbon has no sink in the model's main runs, so any that stays shuts the face, and limits the growth by assumption. A lack of deposition by the precursor alone, or a window's upper end, is therefore no sign that it's stable. In the other limit, if its carbon can also become graphite with no barrier, which may be too easy, the precursor alone first goes on depositing at 125 °C in rev-vdW-DF2. Only bare C atoms and chains become graphite, so any other fragments can jam the face, and delay that by over 100 K. Near or below the simulated amounts of O*, DFT's layers rebuild the face or react, so their saturation is unsure, and a real face may go on reacting.", "rev-vdW-DF2": 323.0, "r²SCAN+rVV10": 373.0, "optB88-vdW": 323.0, "RPBE": 323.0}, {"member": "NiAl(110)", "note": "None up to 923 K in RPBE. With shared crowding, none. Any metal from the precursor by itself grows at this compound face's rates, though it would soon cover the face, so such growth may be false. The precursor's carbon has no sink in the model's main runs, so any that stays shuts the face, and limits the growth by assumption. A lack of deposition by the precursor alone, or a window's upper end, is therefore no sign that it's stable. In the other limit, if its carbon can also become graphite with no barrier, which may be too easy, the precursor alone first goes on depositing at 50 °C in rev-vdW-DF2. Only bare C atoms and chains become graphite, so any other fragments can jam the face, and delay that by over 100 K.", "rev-vdW-DF2": 748.0, "r²SCAN+rVV10": 673.0, "optB88-vdW": 823.0}, {"member": "Ni₂Al₃(10-11)", "note": "None up to 923 K in RPBE. Any metal from the precursor by itself grows at this compound face's rates, though it would soon cover the face, so such growth may be false. The precursor's carbon has no sink in the model's main runs, so any that stays shuts the face, and limits the growth by assumption. A lack of deposition by the precursor alone, or a window's upper end, is therefore no sign that it's stable. In the other limit, if its carbon can also become graphite with no barrier, which may be too easy, the precursor alone first goes on depositing at 75 °C in rev-vdW-DF2. Only bare C atoms and chains become graphite, so any other fragments can jam the face, and delay that by over 100 K.", "rev-vdW-DF2": 398.0, "r²SCAN+rVV10": 473.0, "optB88-vdW": 348.0}], "agreement": {"margin": 25.0, "all methods but RPBE": {"on_each_member's_sign": {"agree": 3, "disagree": 0}, "on_each_pair's_order": {"agree": 2, "disagree": 0, "too_close_to_tell": 1}}, "all methods": {"on_each_member's_sign": {"agree": 3, "disagree": 0}, "on_each_pair's_order": {"agree": 2, "disagree": 0, "too_close_to_tell": 1}}, "r²SCAN+rVV10 against rev-vdW-DF2": {"on_each_member's_sign": {"agree": 3, "disagree": 0}, "on_each_pair's_order": {"agree": 3, "disagree": 0}, "mean_difference": 16.7, "mean_absolute_difference_as_percent_of_the_mean_size": 13.6, "mean_absolute_difference_in_changes_between_members_as_percent_of_their_mean_size": 35.3}, "optB88-vdW against rev-vdW-DF2": {"on_each_member's_sign": {"agree": 3, "disagree": 0}, "on_each_pair's_order": {"agree": 2, "disagree": 0, "too_close_to_tell": 1}, "mean_difference": 8.33, "mean_absolute_difference_as_percent_of_the_mean_size": 8.5, "mean_absolute_difference_in_changes_between_members_as_percent_of_their_mean_size": 29.4}}}, {"quantity": "the lowest temperature at which the precursor by itself goes on depositing if its carbon can also become graphite with no barrier, in K", "methods_and_checks": ["Our own mean-field simulations of thermal ALD on one face of the film, every 25 °C from 50 to 650 °C, with rate constants from plane-wave DFT: rev-vdW-DF2's structures and vibrations, and each functional's single points. Doses are 10 Pa of the precursor for 2 s and 100 Pa of each co-reactant for 10 s. optB88-vdW is close kin to rev-vdW-DF2, and RPBE has no dispersion, which can give a molecule a false barrier to landing. The model has only the film's own surface and buries free carbon only where a quantity says so, so it can miss the decomposition that ends a real window. It assumes that by-products never return, so that an uphill cycle can run, that a dose of Si or B limits itself, and that just one layer of a compound film can react in a cycle, and mixes freely. It also assumes that H and a co-reactant's own species don't crowd the precursor's, though in DFT's layers they do. Many windows rest on that, so a note gives rev-vdW-DF2's value with shared crowding where it differs. Each cycle has its own list of steps, whose choice can change a carbon-bearing precursor's growth hundreds of times, and decide whether there is any. A full layer can jam, since a step's products need their whole size in it, which can give a false lack of growth. Growth can be very sensitive to those sizes: making one residue 7% smaller cut one cycle's a hundredfold, and giving fragments that differ only in H their own sizes, in place of one, moved some onsets by over 200 K, in several functionals alike. Growth counts as the film's where it's near its composition, the precursor doesn't go on depositing with its residues, and no one foreign solid stays favoured, with over one atom a nm² of its foreign elements on the face, through all the doses (in unlimited growth, the precursor's) of the last cycle, or of most of the last ones where they swing. One usually is after some dose, so a real film may be impure. Growth doesn't count as self-limited where a longer dose of the precursor, or of a co-reactant with Al or Zn, was found to raise the deposit steeply, to several layers. All four functionals put every checked deposition from a halide, a carbonyl or RuO4 too far uphill, by about half of its enthalpy's mean size, so a lack of growth, or etching, may be false even where they agree. This model missed our pass mark against published processes (70% of each outcome right, and temperatures within 50 K, better than guessing their median and 75% in order). So did an earlier version, whose cases guided its changes. It ran at its own doses, on flat faces, and is fitted to no case, but wasn't built blind to any. Growth counted, self-limited or not, at any temperature that the paper tried, unless one foreign solid stayed favoured. The figures are rev-vdW-DF2's. Its new cases are too few for a pass. Of 6 processes that grew the metal, it grew it in 3, but all of those are just old cases with one more dose. In 6 that grew an oxide or a nitride, it grew no metal, but nothing else either. For 7 precursors, its temperatures of decomposition were a mean 219 K from the published ones (42% of the absolute temperature; +162 K with its sign), or 120 K (23%; +40 K) if their carbon can become graphite, against 85 K for guessing their median. Many of the published ones are only upper bounds, and one is disputed. On the old cases, which are no test of the changes, it grew the metal in 19 of the 24 that did (RPBE in 4, and rev-vdW-DF2 in 2 if every adsorbate crowds every other), and wrongly in 3 of the 11 that didn't. It was off by 78 K (16%; +58 K) in 18 lowest reported temperatures of growth, against 47 K for guessing, and by 267 K (50%; +255 K) in 8 of decomposition, or 126 K (24%; +37 K) with graphite, against 86 K. Temperatures outside 50 to 650 °C count as those ends, and without graphite 9 of the 15 precursors didn't decompose below 650 °C. Most of the processes that grew the metal burn the ligands of Ru, Rh or Ir, and none confirms the model's growth from a chloride, or of a silicide or an aluminide. The model also missed our pass mark on published processes for Co, Cu, Ni, Pt, W and four nitrides, with no silicide or aluminide among them. They were listed beforehand, but the model was then changed after runs on closely related cycles, and a few weren't calculated. In rev-vdW-DF2 it grew the metal in 13 of 15 that did (7 if every adsorbate crowds every other, and 4 in RPBE), though two of those were only a Cu precursor's own decomposition. The count stayed at 13 until more of nitrogen's steps were added, which made it 14, but that came after these results had been seen, so the gain is no test. It grew the metal in just 2 of 12 more that had been set aside as poorer tests. It grew a conducting nitride in 2 of 10 that did, and only from 450 °C. Of 28 that gave an oxide, another nitride or nothing, it wrongly grew the conductor in 11 (4 with that crowding), and nothing in 14. With O₂ or O₃ as the only co-reactant, all 12 processes of Co, Cu, Ni and W really gave oxides, but it gave the metal in 7. It was off by a mean 122 K (23% of the absolute temperature; +89 K with its sign) in 11 lowest reported temperatures of growth, most of all on the nitrides, against 79 K for guessing their median. In 11 temperatures of decomposition, many only bounds and none on Cu or Ni, it was off by 264 K (51%; +264 K), or 135 K (26%; +84 K) with graphite, against 66 K. Those figures count as 650 °C the 2 that didn't grow below that, and the 7 that didn't decompose (1 with graphite)."], "members": [{"member": "NiAl(100)", "note": "Any metal from the precursor by itself grows at this compound face's rates, though it would soon cover the face, so such growth may be false. The precursor's carbon has no sink in the model's main runs, so any that stays shuts the face, and limits the growth by assumption. A lack of deposition by the precursor alone, or a window's upper end, is therefore no sign that it's stable. In the other limit, if its carbon can also become graphite with no barrier, which may be too easy, the precursor alone first goes on depositing at 125 °C in rev-vdW-DF2. Only bare C atoms and chains become graphite, so any other fragments can jam the face, and delay that by over 100 K. Near or below the simulated amounts of O*, DFT's layers rebuild the face or react, so their saturation is unsure, and a real face may go on reacting.", "rev-vdW-DF2": 398.0, "r²SCAN+rVV10": 448.0, "optB88-vdW": 373.0, "RPBE": 598.0}, {"member": "NiAl(110)", "note": "Perhaps lower in rev-vdW-DF2, optB88-vdW and RPBE. With shared crowding, 348 K. Any metal from the precursor by itself grows at this compound face's rates, though it would soon cover the face, so such growth may be false. The precursor's carbon has no sink in the model's main runs, so any that stays shuts the face, and limits the growth by assumption. A lack of deposition by the precursor alone, or a window's upper end, is therefore no sign that it's stable. In the other limit, if its carbon can also become graphite with no barrier, which may be too easy, the precursor alone first goes on depositing at 50 °C in rev-vdW-DF2. Only bare C atoms and chains become graphite, so any other fragments can jam the face, and delay that by over 100 K.", "rev-vdW-DF2": 323.0, "r²SCAN+rVV10": 348.0, "optB88-vdW": 323.0, "RPBE": 323.0}, {"member": "Ni₂Al₃(10-11)", "note": "No temperature can be given in RPBE. Perhaps lower in optB88-vdW. With shared crowding, 373 K. Any metal from the precursor by itself grows at this compound face's rates, though it would soon cover the face, so such growth may be false. The precursor's carbon has no sink in the model's main runs, so any that stays shuts the face, and limits the growth by assumption. A lack of deposition by the precursor alone, or a window's upper end, is therefore no sign that it's stable. In the other limit, if its carbon can also become graphite with no barrier, which may be too easy, the precursor alone first goes on depositing at 75 °C in rev-vdW-DF2. Only bare C atoms and chains become graphite, so any other fragments can jam the face, and delay that by over 100 K.", "rev-vdW-DF2": 348.0, "r²SCAN+rVV10": 423.0, "optB88-vdW": 323.0}], "agreement": {"margin": 25.0, "all methods but RPBE": {"on_each_member's_sign": {"agree": 3, "disagree": 0}, "on_each_pair's_order": {"agree": 1, "disagree": 0, "too_close_to_tell": 2}}, "all methods": {"on_each_member's_sign": {"agree": 3, "disagree": 0}, "on_each_pair's_order": {"agree": 1, "disagree": 0, "too_close_to_tell": 2}}, "r²SCAN+rVV10 against rev-vdW-DF2": {"on_each_member's_sign": {"agree": 3, "disagree": 0}, "on_each_pair's_order": {"agree": 1, "disagree": 0, "too_close_to_tell": 2}, "mean_difference": 50.0, "mean_absolute_difference_as_percent_of_the_mean_size": 14.0, "mean_absolute_difference_in_changes_between_members_as_percent_of_their_mean_size": 66.7}, "optB88-vdW against rev-vdW-DF2": {"on_each_member's_sign": {"agree": 3, "disagree": 0}, "on_each_pair's_order": {"agree": 2, "disagree": 0, "too_close_to_tell": 1}, "mean_difference": -16.7, "mean_absolute_difference_as_percent_of_the_mean_size": 4.7, "mean_absolute_difference_in_changes_between_members_as_percent_of_their_mean_size": 33.3}, "RPBE against rev-vdW-DF2": {"on_each_member's_sign": {"agree": 2, "disagree": 0}, "on_each_pair's_order": {"agree": 1, "disagree": 0}, "mean_difference": 100.0, "mean_absolute_difference_as_percent_of_the_mean_size": 27.7, "mean_absolute_difference_in_changes_between_members_as_percent_of_their_mean_size": 266.7}}}, {"quantity": "the width of the film's window of self-limited growth up to 400 °C, in K (25 for each temperature in it)", "methods_and_checks": ["Our own mean-field simulations of thermal ALD on one face of the film, every 25 °C from 50 to 650 °C, with rate constants from plane-wave DFT: rev-vdW-DF2's structures and vibrations, and each functional's single points. Doses are 10 Pa of the precursor for 2 s and 100 Pa of each co-reactant for 10 s. optB88-vdW is close kin to rev-vdW-DF2, and RPBE has no dispersion, which can give a molecule a false barrier to landing. The model has only the film's own surface and buries free carbon only where a quantity says so, so it can miss the decomposition that ends a real window. It assumes that by-products never return, so that an uphill cycle can run, that a dose of Si or B limits itself, and that just one layer of a compound film can react in a cycle, and mixes freely. It also assumes that H and a co-reactant's own species don't crowd the precursor's, though in DFT's layers they do. Many windows rest on that, so a note gives rev-vdW-DF2's value with shared crowding where it differs. Each cycle has its own list of steps, whose choice can change a carbon-bearing precursor's growth hundreds of times, and decide whether there is any. A full layer can jam, since a step's products need their whole size in it, which can give a false lack of growth. Growth can be very sensitive to those sizes: making one residue 7% smaller cut one cycle's a hundredfold, and giving fragments that differ only in H their own sizes, in place of one, moved some onsets by over 200 K, in several functionals alike. Growth counts as the film's where it's near its composition, the precursor doesn't go on depositing with its residues, and no one foreign solid stays favoured, with over one atom a nm² of its foreign elements on the face, through all the doses (in unlimited growth, the precursor's) of the last cycle, or of most of the last ones where they swing. One usually is after some dose, so a real film may be impure. Growth doesn't count as self-limited where a longer dose of the precursor, or of a co-reactant with Al or Zn, was found to raise the deposit steeply, to several layers. All four functionals put every checked deposition from a halide, a carbonyl or RuO4 too far uphill, by about half of its enthalpy's mean size, so a lack of growth, or etching, may be false even where they agree. This model missed our pass mark against published processes (70% of each outcome right, and temperatures within 50 K, better than guessing their median and 75% in order). So did an earlier version, whose cases guided its changes. It ran at its own doses, on flat faces, and is fitted to no case, but wasn't built blind to any. Growth counted, self-limited or not, at any temperature that the paper tried, unless one foreign solid stayed favoured. The figures are rev-vdW-DF2's. Its new cases are too few for a pass. Of 6 processes that grew the metal, it grew it in 3, but all of those are just old cases with one more dose. In 6 that grew an oxide or a nitride, it grew no metal, but nothing else either. For 7 precursors, its temperatures of decomposition were a mean 219 K from the published ones (42% of the absolute temperature; +162 K with its sign), or 120 K (23%; +40 K) if their carbon can become graphite, against 85 K for guessing their median. Many of the published ones are only upper bounds, and one is disputed. On the old cases, which are no test of the changes, it grew the metal in 19 of the 24 that did (RPBE in 4, and rev-vdW-DF2 in 2 if every adsorbate crowds every other), and wrongly in 3 of the 11 that didn't. It was off by 78 K (16%; +58 K) in 18 lowest reported temperatures of growth, against 47 K for guessing, and by 267 K (50%; +255 K) in 8 of decomposition, or 126 K (24%; +37 K) with graphite, against 86 K. Temperatures outside 50 to 650 °C count as those ends, and without graphite 9 of the 15 precursors didn't decompose below 650 °C. Most of the processes that grew the metal burn the ligands of Ru, Rh or Ir, and none confirms the model's growth from a chloride, or of a silicide or an aluminide. The model also missed our pass mark on published processes for Co, Cu, Ni, Pt, W and four nitrides, with no silicide or aluminide among them. They were listed beforehand, but the model was then changed after runs on closely related cycles, and a few weren't calculated. In rev-vdW-DF2 it grew the metal in 13 of 15 that did (7 if every adsorbate crowds every other, and 4 in RPBE), though two of those were only a Cu precursor's own decomposition. The count stayed at 13 until more of nitrogen's steps were added, which made it 14, but that came after these results had been seen, so the gain is no test. It grew the metal in just 2 of 12 more that had been set aside as poorer tests. It grew a conducting nitride in 2 of 10 that did, and only from 450 °C. Of 28 that gave an oxide, another nitride or nothing, it wrongly grew the conductor in 11 (4 with that crowding), and nothing in 14. With O₂ or O₃ as the only co-reactant, all 12 processes of Co, Cu, Ni and W really gave oxides, but it gave the metal in 7. It was off by a mean 122 K (23% of the absolute temperature; +89 K with its sign) in 11 lowest reported temperatures of growth, most of all on the nitrides, against 79 K for guessing their median. In 11 temperatures of decomposition, many only bounds and none on Cu or Ni, it was off by 264 K (51%; +264 K), or 135 K (26%; +84 K) with graphite, against 66 K. Those figures count as 650 °C the 2 that didn't grow below that, and the 7 that didn't decompose (1 with graphite)."], "members": [{"member": "NiAl(100)", "note": "Any metal from the precursor by itself grows at this compound face's rates, though it would soon cover the face, so such growth may be false. The precursor's carbon has no sink in the model's main runs, so any that stays shuts the face, and limits the growth by assumption. A lack of deposition by the precursor alone, or a window's upper end, is therefore no sign that it's stable. In the other limit, if its carbon can also become graphite with no barrier, which may be too easy, the precursor alone first goes on depositing at 125 °C in rev-vdW-DF2. Only bare C atoms and chains become graphite, so any other fragments can jam the face, and delay that by over 100 K. In rev-vdW-DF2 at 250 to 400 °C a dose converts or removes nearly all of the main solid in the one layer within reach, so with a deeper reach it might go on. Near or below the simulated amounts of O*, DFT's layers rebuild the face or react, so their saturation is unsure, and a real face may go on reacting.", "rev-vdW-DF2": 0.0, "r²SCAN+rVV10": 0.0, "optB88-vdW": 0.0, "RPBE": 0.0}, {"member": "NiAl(110)", "note": "Any metal from the precursor by itself grows at this compound face's rates, though it would soon cover the face, so such growth may be false. The precursor's carbon has no sink in the model's main runs, so any that stays shuts the face, and limits the growth by assumption. A lack of deposition by the precursor alone, or a window's upper end, is therefore no sign that it's stable. In the other limit, if its carbon can also become graphite with no barrier, which may be too easy, the precursor alone first goes on depositing at 50 °C in rev-vdW-DF2. Only bare C atoms and chains become graphite, so any other fragments can jam the face, and delay that by over 100 K.", "rev-vdW-DF2": 0.0, "r²SCAN+rVV10": 0.0, "optB88-vdW": 0.0, "RPBE": 0.0}, {"member": "Ni₂Al₃(10-11)", "note": "Any metal from the precursor by itself grows at this compound face's rates, though it would soon cover the face, so such growth may be false. The precursor's carbon has no sink in the model's main runs, so any that stays shuts the face, and limits the growth by assumption. A lack of deposition by the precursor alone, or a window's upper end, is therefore no sign that it's stable. In the other limit, if its carbon can also become graphite with no barrier, which may be too easy, the precursor alone first goes on depositing at 75 °C in rev-vdW-DF2. Only bare C atoms and chains become graphite, so any other fragments can jam the face, and delay that by over 100 K.", "rev-vdW-DF2": 0.0, "r²SCAN+rVV10": 0.0, "optB88-vdW": 0.0, "RPBE": 0.0}], "agreement": {"margin": 25.0, "all methods but RPBE": {"on_each_member's_sign": {"agree": 0, "disagree": 0, "too_close_to_tell": 3}, "on_each_pair's_order": {"agree": 0, "disagree": 0, "too_close_to_tell": 3}}, "all methods": {"on_each_member's_sign": {"agree": 0, "disagree": 0, "too_close_to_tell": 3}, "on_each_pair's_order": {"agree": 0, "disagree": 0, "too_close_to_tell": 3}}, "r²SCAN+rVV10 against rev-vdW-DF2": {"on_each_member's_sign": {"agree": 0, "disagree": 0, "too_close_to_tell": 3}, "on_each_pair's_order": {"agree": 0, "disagree": 0, "too_close_to_tell": 3}, "mean_difference": 0.0, "mean_absolute_difference_as_percent_of_the_mean_size": null, "mean_absolute_difference_in_changes_between_members_as_percent_of_their_mean_size": null}, "optB88-vdW against rev-vdW-DF2": {"on_each_member's_sign": {"agree": 0, "disagree": 0, "too_close_to_tell": 3}, "on_each_pair's_order": {"agree": 0, "disagree": 0, "too_close_to_tell": 3}, "mean_difference": 0.0, "mean_absolute_difference_as_percent_of_the_mean_size": null, "mean_absolute_difference_in_changes_between_members_as_percent_of_their_mean_size": null}, "RPBE against rev-vdW-DF2": {"on_each_member's_sign": {"agree": 0, "disagree": 0, "too_close_to_tell": 3}, "on_each_pair's_order": {"agree": 0, "disagree": 0, "too_close_to_tell": 3}, "mean_difference": 0.0, "mean_absolute_difference_as_percent_of_the_mean_size": null, "mean_absolute_difference_in_changes_between_members_as_percent_of_their_mean_size": null}}}]}